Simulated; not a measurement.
{"title": "Diffusion of S through Ir, as an interstitial", "series": ["Light impurities in Ir, between the sites", "S in elemental metals, between the sites"], "method": "Plane-wave PAW DFT in VASP 6.6.1, in a neutral periodic cell of the ideal crystal, of fixed size, with no spin–orbit coupling. The supercells have no spin, though PBEsol tested the guest's main structures for a moment. The learned potentials PET-OMat-S 1.0 and PET-MAD-S 1.6 proposed structures and shaped the optimiser's steps, and give none of the values. r²SCAN relaxed them with quicker settings: a coarse 2×2×2 k-mesh, a smearing of 0.2 eV, a cutoff of 400 eV, and softer PAW datasets, some with fewer semicore shells. Those also gave the guest's force constants, by central differences with the host held still. Its final energies are single points at 500 eV, with the recommended or harder datasets, on a 5×5×5 mesh in the coarse mesh's density (Harris's energy), extrapolated from a smearing of 0.1 eV to none. For those each structure was given any symmetry that it had within 0.1 Å, and stretched to those datasets' lattice, which was relaxed at 800 eV. r²SCAN+rVV10, PBEsol and RPBE gave single points at those structures on the coarse mesh, stretched to each one's own lattice (for r²SCAN+rVV10 only to first order, by the pressure), and take r²SCAN's correction for the mesh and its force constants. Each relaxed its own gases and elements.", "search": "Between them the potentials found 6 forms and tried 44 paths. r²SCAN's runs on those that could matter numbered 3 for single points, 1 for relaxations and 1 for searches for saddles. Each new saddle that converged was followed down to its ends. Twenty random cases were searched again, harder and from another seed but with the same potentials. They gave no path that was over 0.02 eV (1%) lower. The guest may push out a host atom that stays near, but the crystal has no other defect. In a real film, grain boundaries are often much faster than the lattice.", "definitions": "A migration barrier is the highest saddle of the lowest path found on which the guest can travel without end in those directions, over its lowest form. Directions are on the conventional cell's three axes. The diffusivity is a lone interstitial's, from harmonic transition-state theory for each hop found, summed over the crystal's network of them. It counts only the guest's own vibrations, and leaves out the host's, tunnelling, recrossing, expansion, melting and changes of phase. The theory fails where a barrier is under a few kT, and an error of 0.1 eV is 0.75 decades at 400 °C. The activation energy and D₀ are those of the tangent to ln D against 1/kT. The permeability is the interstitials' steady flux times a film's thickness, with 1 bar of each named gas on one side and no guest on the other. It assumes a dilute solution, surfaces in equilibrium with the gases, and that no compound of the guest forms, so under a reactive gas it's only a coefficient, to be scaled down to the guest's real activity. A relaxation volume is the defect's swelling of the crystal at a fixed shape: the rise in the cell's pressure times its volume, over the bulk modulus for an even scaling of the perfect crystal. A free crystal's can differ much where the crystal is anisotropic or its atoms shift under pressure, and a small one even in sign. The strain energy is roughly what the even swelling would release, and hasn't been taken off.", "known_errors": "We found no sound measurement for this sort of guest and host, so these values are unchecked. In tests, a still finer mesh moved barriers by up to 0.04 eV (3%) in eight cases, harder datasets at 600 eV by up to 0.01 eV (1%) in six, and a self-consistent density by as much in five. The fine mesh's own correction can be 0.2 eV (about 10%), so the path that the coarse one chose may not be quite the lowest. The cell's size wasn't tested. Relaxation volumes come from the coarse mesh, and were up to 12% off for five interstitials, and probably about 20% for copper's vacancy, though one doubtful test gave 50%. A hop that seemed to lie well under the highest had only one single point, which can miss its top.", "doubts": ["Some of these results are doubtful; see the notes after them."], "host": {"name": "Ir", "structure": "face-centred cubic", "space_group": "Fm-3m (225)", "r²SCAN lattice constants, Å": [3.853, 3.853, 3.853], "r²SCAN bulk modulus, under a uniform stretch with no relaxation, GPa": 378, "supercell": "108 sites, about 12 Å or more from their images"}, "traps": "In r²SCAN, a vacancy binds this guest by 4.19 eV. With vacancies in equilibrium, r²SCAN has only about 10^-21 of the guests as interstitials at 400 °C. So a measured diffusivity would be that much lower, unless the guest moves faster with vacancies, which wasn't calculated. Such traps lower the effective diffusivity, but not the steady permeation by interstitials.", "values": {"migration barrier in all three dimensions, eV": {"static": {"r²SCAN": 1.88, "r²SCAN+rVV10": 1.91, "PBEsol": 1.99, "RPBE": 1.83}, "with zero-point energies": {"r²SCAN": 1.87, "r²SCAN+rVV10": 1.89, "PBEsol": 1.97, "RPBE": 1.82}}, "agreement": "r²SCAN, r²SCAN+rVV10, PBEsol and RPBE put the lowest static barrier from 1.83 to 1.99 eV, a spread of 9% of r²SCAN's value.", "diffusivity": {"log₁₀ D, with D in m²/s": {"100 °C": {"r²SCAN": -31.6, "r²SCAN+rVV10": -31.9, "PBEsol": -33.0, "RPBE": -31.0}, "400 °C": {"r²SCAN": -20.3, "r²SCAN+rVV10": -20.5, "PBEsol": -21.1, "RPBE": -19.9}, "800 °C": {"r²SCAN": -15.0, "r²SCAN+rVV10": -15.1, "PBEsol": -15.5, "RPBE": -14.8}}, "activation energy at 400 °C, eV": {"r²SCAN": 1.88, "r²SCAN+rVV10": 1.91, "PBEsol": 1.99, "RPBE": 1.84}, "log₁₀ D₀ at 400 °C, with D₀ in m²/s": {"r²SCAN": -6.2, "r²SCAN+rVV10": -6.2, "PBEsol": -6.2, "RPBE": -6.2}}, "log₁₀ of the permeability, in atoms m⁻¹ s⁻¹": {"under S₂": {"100 °C": {"r²SCAN": -68.8, "r²SCAN+rVV10": -68.2, "PBEsol": -67.2, "RPBE": -66.6}, "400 °C": {"r²SCAN": -30.5, "r²SCAN+rVV10": -30.2, "PBEsol": -29.6, "RPBE": -29.3}, "800 °C": {"r²SCAN": -12.6, "r²SCAN+rVV10": -12.4, "PBEsol": -12.1, "RPBE": -11.9}}, "under H₂S and H₂": {"100 °C": {"r²SCAN": -76.7, "r²SCAN+rVV10": -76.1, "PBEsol": -77.1, "RPBE": -74.0}, "400 °C": {"r²SCAN": -33.8, "r²SCAN+rVV10": -33.5, "PBEsol": -34.0, "RPBE": -32.3}, "800 °C": {"r²SCAN": -13.8, "r²SCAN+rVV10": -13.6, "PBEsol": -14.0, "RPBE": -12.9}}}}, "the lowest form, in r²SCAN": {"form": "The guest lies 1.93 Å from the nearest site, which is one of Ir.", "guest's nearest atoms' distances, Å": {"Ir": [2.17, 2.17, 2.17, 2.17, 2.17, 2.17]}, "guest's Bader charge, e": -0.19, "guest's Bader volume, Å³": 9.4, "quanta of the guest's vibrations, meV": [61, 61, 61], "relaxation volume, Å³": 19.4, "strain energy of the fixed cell, eV": 0.29, "atoms around the guest (x y z from it, Å)": "Ir 0.00 0.00 -2.17; Ir 0.00 0.00 2.17; Ir -2.17 0.00 0.00; Ir 2.17 0.00 0.00; Ir 0.00 -2.17 0.00; Ir 0.00 2.17 0.00; Ir -1.95 -1.95 -1.95; Ir -1.95 1.95 -1.95; Ir 1.95 -1.95 -1.95; Ir 1.95 1.95 -1.95; Ir -1.95 -1.95 1.95; Ir -1.95 1.95 1.95; Ir 1.95 -1.95 1.95; Ir 1.95 1.95 1.95"}, "the highest saddle for travel in all three dimensions, in r²SCAN": {"on a hop in which": "the guest moves 1.67 Å", "form": "The guest lies 1.58 Å from the nearest site, which is one of Ir.", "guest's nearest atoms' distances, Å": {"Ir": [2.02, 2.02, 2.02, 2.43]}, "guest's Bader charge, e": -0.12, "guest's Bader volume, Å³": 10.0, "quanta of the guest's vibrations across the path, meV": [78, 78], "relaxation volume, Å³": 21.7, "strain energy of the fixed cell, eV": 0.36, "atoms around the guest (x y z from it, Å)": "Ir 1.73 0.74 0.74; Ir -0.74 -1.73 0.74; Ir -0.74 0.74 -1.73; Ir 1.40 -1.40 -1.40; Ir -0.56 0.56 2.53; Ir -2.53 0.56 0.56; Ir -0.56 2.53 0.56; Ir 1.38 -1.38 2.51; Ir -2.51 -1.38 -1.38; Ir 1.38 2.51 -1.38"}, "path": {"about": "These hops can be repeated without end, with any steps between forms that differ by under 0.35 Å, which are taken to have no barrier and aren't listed. Energies here are r²SCAN's with the quicker settings, which can be 0.1 eV or more off, over form A, which is the lowest. A form with no energy wasn't fully relaxed in DFT, and its shape may be a learned potential's.", "forms": {"A": {"energy, eV": 0.0, "form": "The guest lies 1.93 Å from the nearest site, which is one of Ir.", "guest's nearest atoms' distances, Å": {"Ir": [2.17, 2.17, 2.17, 2.17, 2.17, 2.17]}}, "B": {"energy, eV": null, "form": "The guest lies 1.67 Å from the nearest site, which is one of Ir.", "guest's nearest atoms' distances, Å": {"Ir": [2.07, 2.07, 2.07, 2.07]}}}, "hops": [{"from": "A", "to": "B", "in which": "the guest moves 1.67 Å", "top, eV": 1.9}, {"from": "B", "to": "A", "in which": "the guest moves 1.67 Å", "top, eV": 1.9}]}, "notes_on_the_results": {"doubts": ["The fixed cell holds 0.29 eV of strain with the lowest interstitial, and in a larger one its energy would probably be lower by half of that or more.", "The fixed cell holds 0.36 eV of strain with the highest saddle, and in a larger one its energy would probably be lower by half of that or more."]}, "run_times": ["a perfect crystal, relaxed in r²SCAN in VASP, 3 runs (1 atoms): 59 to 123 s each on 32 vCPUs (AMD EPYC, Intel Xeon).", "a perfect crystal, relaxed in PBEsol in VASP, 2 runs (1 atoms): 42 to 45 s each on 32 vCPUs (AMD EPYC).", "a perfect crystal, relaxed in RPBE in VASP, 2 runs (1 atoms): 52 to 57 s each on 32 vCPUs (AMD EPYC).", "a perfect crystal, relaxed in r²SCAN+rVV10 in VASP, 2 runs (1 atoms): 91 to 92 s each on 32 vCPUs (AMD EPYC).", "a reference gas, relaxed in r²SCAN in VASP, with its vibrations, 3 runs (2 to 3 atoms): 197 to 384 s each on 16 vCPUs (AMD EPYC).", "a reference gas, relaxed in PBEsol in VASP, with its vibrations, 3 runs (2 to 3 atoms): 159 to 232 s each on 16 vCPUs (AMD EPYC).", "a reference gas, relaxed in RPBE in VASP, with its vibrations, 3 runs (2 to 3 atoms): 90 to 222 s each on 16 vCPUs (AMD EPYC, Intel Xeon).", "a reference gas, relaxed in r²SCAN+rVV10 in VASP, with its vibrations, 3 runs (2 to 3 atoms): 550 to 1,131 s each on 16 vCPUs (AMD EPYC, Intel Xeon).", "single points in r²SCAN and r²SCAN+rVV10 in VASP, with Bader charges by critic2, and r²SCAN's levels on the fine mesh, 3 runs (108 to 109 atoms): 2,013 to 4,066 s each on 32 vCPUs (AMD EPYC, Intel Xeon).", "a PBEsol single point in VASP, on the coarse mesh, 3 runs (108 to 109 atoms): 671 to 900 s each on 16 vCPUs (AMD EPYC, Intel Xeon).", "a RPBE single point in VASP, on the coarse mesh, 3 runs (108 to 109 atoms): 724 to 1,398 s each on 16 vCPUs (AMD EPYC, Intel Xeon).", "a search for forms and paths with the learned potential PET-OMat-S 1.0, which only proposes structures (109 atoms): 215 s on 8 vCPUs (Intel Xeon).", "a search for forms and paths with the learned potential PET-MAD-S 1.6, which only proposes structures (109 atoms): 835 s on 8 vCPUs (AMD EPYC).", "the choice of the next runs, with any further paths from the learned potential PET-OMat-S 1.0, 3 runs: 2 to 3 s each on 4 vCPUs (AMD EPYC, Intel Xeon).", "a r²SCAN single point in VASP, to screen a proposed structure, 3 runs (109 atoms): 837 to 946 s each on 16 vCPUs (AMD EPYC, Intel Xeon).", "a r²SCAN relaxation in VASP, with the guest's force constants (109 atoms): 2,837 s on 32 vCPUs (Intel Xeon).", "a r²SCAN search for a saddle in VASP, with the guest's force constants and a descent to its ends (109 atoms): 6,001 s on 32 vCPUs (Intel Xeon).", "PBEsol single points in VASP, with and without spin, 2 runs (109 atoms): 2,455 to 2,805 s each on 16 vCPUs (AMD EPYC)."]}